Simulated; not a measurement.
{"material": "Imma SiB₃(110) on Fm-3m ZrO₂(111)", "family": "junctions of semiconductors and insulators", "design": {"substrate": "ZrO2 Fm-3m", "film": "SiB3", "fit": 1}, "method": "One abrupt interface between two stoichiometric slabs in vacuum, at 0 K, with the film strained to the substrate. Indices are on the axes of each space group's standard setting. Each crystal was relaxed beforehand in r²SCAN+rVV10 in VASP. The learned potential PET-MAD ranked its faces and endings, and with D3 chose the arrangement, and but for magnetic metals and some other magnets set the film's thinning and inner displacements and each slab's far face, which DFT holds as they are. r²SCAN+rVV10 in our DFT code (PAW, 480 eV, dipole correction) relaxed up to 6 Å on each side of the interface, and the same atoms of each slab alone, for up to three pairs of endings. The values are those of the pair with the highest work of separation less the cost of its two cuts, which is the potential's less what the bare slabs gain in DFT. Band edges are those of the unstrained bulk crystals in HSE06, plus any spin–orbit shift from r²SCAN in VASP, lined up by the atoms' potentials in each slab's middle, and followed to the interface along any field there.", "check_against_measurements": {"summary": "The valence offsets were compared with published measurements on 103 pairs, whatever face was measured, and the conduction offsets on 40, many of them derived from measured gaps. They were 0.91 and 0.93 eV off (root mean square). Half of the valence offsets were within 0.38 eV, but 19 missed by over 1 eV, and the worst by 3.9 eV. Sorted afterwards, those with a face that is said to be made neutral by a partly filled plane, or with a warning of a field, did no better than predicting no change, and those with a gap of over 6 eV were about 1.2 eV off. The work and the dipole are unchecked. About a fifth of the library was added after this comparison: most of its magnets, ordered alloys and semimetals, every crystal of over 24 atoms, and those with Pr, Nd or a noble gas.", "properties": {"valence offset": {"bar": "missed, with a mean error in a change of 0.92 eV, against a bar of 0.35 and 1.76 for predicting no change", "least_change_taken_as_resolved": "0.95 eV"}, "conduction offset": {"bar": "missed, with a mean error in a change of 0.70 eV, against a bar of 0.35 and 1.42 for predicting no change", "least_change_taken_as_resolved": "0.95 eV"}}}, "known_limit": "Our DFT code often warns that a k-mesh, which is shifted off Γ, lacks the crystal's symmetry. For 107 bulk crystals with that warning, the HSE06 gaps were within 0.1 eV of VASP's. Its effect on the slabs is untested.", "warnings": ["Only those faces of SiB₃ that have small cells were tried, so it may have one of lower energy.", "Nothing tests how far the two crystals would react in time, or whether this interface could be grown. Other faces, endings or oxygen contents can give very different values."], "caution": "Some of these results are doubtful; see the notes after them.", "substrate": {"formula": "ZrO2", "space_group": "Fm-3m", "lattice_lengths_A": [5.081, 5.081, 5.081], "face": "(111)", "cells_in_the_ending": 1, "outer_planes_before_relaxing": "O, Zr at 0.7 Å, O at 1.5 Å, O at 2.9 Å", "on_the_relaxed_bare_face": "each element's outermost atom lies at a depth of 0.0 Å for O and 0.8 Å for Zr", "hse06_gap_eV": 5.0, "r2scan_rvv10_gap_without_spin_orbit_coupling_eV": 3.89, "spin_orbit_coupling_included": true, "bare_ionisation_energy_eV": 7.88, "bare_electron_affinity_eV": 2.89}, "film": {"formula": "SiB3", "space_group": "Imma", "lattice_lengths_A": [8.352, 12.542, 6.2], "face": "(110)", "cells_in_the_ending": 1, "outer_planes_before_relaxing": "B, SiB₂ at 0.4 Å, B₂ at 1.1 Å, Si₂B₂ at 1.6 Å", "on_the_relaxed_bare_face": "each element's outermost atom lies at a depth of 0.0 Å for B and 0.7 Å for Si", "note": "The lattice lengths are the unstrained crystal's, and the bare levels the strained film's.", "hse06_gap_eV": 2.19, "r2scan_rvv10_gap_without_spin_orbit_coupling_eV": 1.53, "spin_orbit_coupling_included": false, "bare_ionisation_energy_eV": 5.22, "bare_electron_affinity_eV": 3.03}, "fit": "2 cells of SiB₃(110) on 8 of ZrO₂(111), with [001] along [1-21], in 89.4 Å² and 392 atoms; the film is strained by +0.4% and −4.6% in the plane and +1.1% along its normal", "values": {"valence_offset_eV": 3.06, "conduction_offset_eV": 0.26, "work_of_separation_J_per_m2": 1.81, "shortest_distance_across_A": 1.43, "interface_dipole_eV": 0.4, "alignment": "staggered (type II), with the lower conduction edge in ZrO₂ and the higher valence edge in SiB₃"}, "standard_errors": {}, "definitions": {"valence_offset_eV": "The film's valence edge less the substrate's.", "conduction_offset_eV": "The film's conduction edge less the substrate's.", "work_of_separation_J_per_m2": "The energy to part the interface into two relaxed slabs, with the film still strained.", "shortest_distance_across_A": "The shortest distance between an atom of the substrate and one of the film.", "interface_dipole_eV": "How far joining raises the film's levels against the substrate's, from where a common vacuum level puts them."}, "search": ["the learned potential PET-MAD, with D3's dispersion, relaxed 32 placings, and has a work of separation of 2.27 J/m² for this one", "ZrO₂ ends, before relaxing and in one cell of its face, in O, Zr at 0.7 Å, O at 1.5 Å, O at 2.9 Å", "SiB₃ ends, before relaxing and in one cell of its face, in B, SiB₂ at 0.4 Å, B₂ at 1.1 Å, Si₂B₂ at 1.6 Å"], "other_endings": [], "bonding": "shortest distance across 1.43 Å (B–O, the film's atom first); contacts within 1.17 times their covalent radii and 0.7 Å of both atoms' shortest: B–O 3.4 per nm² at 1.43–1.46 Å, Si–O 2.2 per nm² at 1.78 Å, B–Zr 3.4 per nm² at 2.38–2.57 Å", "structure": {"cell_A": [[0.0, 6.223, 0.0], [-14.37, 0.0, 0.0], [0.0, 0.0, 60.48]], "symbols": "O Zr O O Zr O O Zr O O Zr O O Zr O O Zr O O Zr O O Zr O O Zr O O Zr O O Zr O O Zr O O Zr O O Zr O O Zr O O Zr O O Zr O O Zr O O Zr O O Zr O O Zr O O Zr O O Zr O O Zr O O Zr O O Zr O O Zr O O Zr O O Zr O O Zr O O Zr O O Zr O O Zr O O Zr O O Zr O O Zr O O Zr O O Zr O O Zr O O Zr O O Zr O O Zr O O Zr O O Zr O O Zr O O Zr O O Zr O O Zr O O Zr O O Zr O O Zr O O Zr O O Zr O O Zr O O Zr O O Zr O B B B Si B B Si B B Si B B Si B B B B B B Si B B Si B B Si B B Si B B B B B B Si B B Si B B Si B B Si B B B B B B Si B B Si B B Si B B Si B B B B B B Si B B Si B B Si B B Si B B B B B B Si B B Si B B Si B B Si B B B B B B Si B B Si B B Si B B Si B B B B B B Si B B Si B B Si B B Si B B B B B B Si B B Si B B Si B B Si B B B B B B Si B B Si B B Si B B Si B B B B B B Si B B Si B B Si B B Si B B B B B B Si B B Si B B Si B B Si B B B B B B Si B B Si B B Si B B Si B B B B B B Si B B Si B B Si B B Si B B B", "substrate_atoms": 168, "positions_from_the_learned_potential_A": [[-10.77, 2.07, 7.9], [-10.78, 6.21, 8.69], [-8.98, 1.04, 9.43], [-10.78, 6.22, 10.84], [-8.99, 1.03, 11.59], [-10.78, 2.07, 12.31], [-8.98, 1.04, 13.78], [-10.78, 2.07, 14.52], [-10.78, 0.0, 15.25], [-10.78, 2.07, 16.72], [-10.78, 0.0, 17.45], [-8.98, 1.04, 18.18], [-10.78, 0.0, 19.65], [-8.98, 1.04, 20.38], [-10.78, 2.07, 21.12], [-9.0, 1.02, 22.59], [-10.84, 2.08, 23.22], [-10.87, 0.06, 24.12], [-10.96, 1.95, 25.95], [-10.82, 6.07, 26.19], [-8.74, 1.17, 27.28], [-12.57, 5.19, 7.9], [-12.58, 3.1, 8.69], [-10.78, 4.15, 9.43], [-12.57, 3.11, 10.84], [-10.78, 4.15, 11.59], [-12.57, 5.18, 12.31], [-10.78, 4.15, 13.78], [-12.57, 5.19, 14.52], [-12.57, 3.11, 15.25], [-12.57, 5.19, 16.72], [-12.57, 3.11, 17.45], [-10.78, 4.15, 18.18], [-12.57, 3.11, 19.65], [-10.78, 4.15, 20.38], [-12.57, 5.19, 21.12], [-10.7, 4.18, 22.64], [-12.61, 5.16, 23.32], [-12.51, 3.08, 23.92], [-12.63, 5.05, 25.54], [-12.48, 3.2, 26.54], [-10.58, 4.18, 27.04], [-7.18, 2.07, 7.9], [-7.19, 6.21, 8.69], [-5.39, 1.04, 9.43], [-7.18, 6.22, 10.84], [-5.39, 1.03, 11.59], [-7.18, 2.07, 12.31], [-5.39, 1.04, 13.78], [-7.19, 2.07, 14.52], [-7.19, 0.0, 15.25], [-7.19, 2.07, 16.72], [-7.19, 0.0, 17.45], [-5.39, 1.04, 18.18], [-7.19, 0.0, 19.65], [-5.39, 1.04, 20.38], [-7.19, 2.07, 21.12], [-5.39, 0.99, 22.56], [-7.12, 2.1, 23.27], [-7.14, 0.12, 24.07], [-6.96, 2.11, 25.73], [-7.15, 0.05, 26.14], [-5.3, 0.05, 27.57], [-8.98, 5.19, 7.9], [-8.98, 3.1, 8.69], [-7.18, 4.15, 9.43], [-8.98, 3.11, 10.84], [-7.19, 4.15, 11.59], [-8.98, 5.18, 12.31], [-7.19, 4.15, 13.78], [-8.98, 5.19, 14.52], [-8.98, 3.11, 15.25], [-8.98, 5.19, 16.72], [-8.98, 3.11, 17.45], [-7.19, 4.15, 18.18], [-8.98, 3.11, 19.65], [-7.19, 4.15, 20.38], [-8.98, 5.19, 21.12], [-7.29, 4.18, 22.67], [-9.0, 5.28, 23.26], [-9.05, 2.93, 24.26], [-8.95, 5.33, 25.44], [-9.04, 3.09, 26.26], [-7.53, 4.35, 27.12], [-3.59, 2.07, 7.9], [-3.59, 6.21, 8.69], [-1.79, 1.04, 9.43], [-3.59, 6.22, 10.84], [-1.8, 1.03, 11.59], [-3.59, 2.07, 12.31], [-1.8, 1.04, 13.78], [-3.59, 2.07, 14.52], [-3.59, 0.0, 15.25], [-3.59, 2.07, 16.72], [-3.59, 0.0, 17.45], [-1.8, 1.04, 18.18], [-3.59, 0.0, 19.65], [-1.8, 1.04, 20.38], [-3.59, 2.07, 21.12], [-1.78, 1.01, 22.58], [-3.64, 2.07, 23.27], [-3.63, 0.03, 24.1], [-3.99, 1.96, 25.73], [-3.53, 6.13, 26.21], [-1.92, 1.03, 26.81], [-5.39, 5.19, 7.9], [-5.39, 3.1, 8.69], [-3.59, 4.15, 9.43], [-5.39, 3.11, 10.84], [-3.6, 4.15, 11.59], [-5.39, 5.18, 12.31], [-3.59, 4.15, 13.78], [-5.39, 5.19, 14.52], [-5.39, 3.11, 15.25], [-5.39, 5.19, 16.72], [-5.39, 3.11, 17.45], [-3.59, 4.15, 18.18], [-5.39, 3.11, 19.65], [-3.59, 4.15, 20.38], [-5.39, 5.19, 21.12], [-3.5, 4.18, 22.65], [-5.37, 5.16, 23.27], [-5.38, 3.11, 23.82], [-5.49, 5.09, 25.43], [-5.32, 3.28, 26.42], [-3.44, 4.18, 26.91], [-14.37, 2.07, 7.9], [-0.0, 6.21, 8.69], [-12.57, 1.04, 9.43], [-14.37, 6.22, 10.84], [-12.58, 1.03, 11.59], [-14.37, 2.07, 12.31], [-12.57, 1.04, 13.78], [0.0, 2.07, 14.52], [-0.0, 0.0, 15.25], [0.0, 2.07, 16.72], [-0.0, 0.0, 17.45], [-12.57, 1.04, 18.18], [-0.0, 0.0, 19.65], [-12.57, 1.04, 20.38], [0.0, 2.07, 21.12], [-12.58, 1.0, 22.55], [-14.3, 2.07, 23.33], [-14.29, 0.15, 24.16], [-14.13, 2.2, 25.73], [-0.07, 0.08, 26.35], [-12.38, 0.04, 27.56], [-1.79, 5.19, 7.9], [-1.8, 3.1, 8.69], [-14.37, 4.15, 9.43], [-1.8, 3.11, 10.84], [-0.0, 4.15, 11.59], [-1.8, 5.18, 12.31], [-0.0, 4.15, 13.78], [-1.8, 5.19, 14.52], [-1.8, 3.11, 15.25], [-1.8, 5.19, 16.72], [-1.8, 3.11, 17.45], [-0.0, 4.15, 18.18], [-1.8, 3.11, 19.65], [0.0, 4.15, 20.38], [-1.8, 5.19, 21.12], [-0.07, 4.18, 22.71], [-1.79, 5.3, 23.28], [-1.86, 2.83, 24.23], [-1.71, 5.15, 25.38], [-1.85, 3.06, 26.23], [-0.47, 4.38, 27.33], [-11.7, 1.39, 52.58], [-13.07, 0.55, 52.32], [-13.1, 2.17, 52.31], [-10.62, 4.49, 52.07], [-11.58, 6.14, 51.75], [-11.64, 2.85, 51.72], [-8.77, 1.79, 51.16], [-10.67, 1.36, 51.22], [-6.87, 4.47, 51.17], [-8.74, 4.08, 50.97], [-13.09, 6.13, 50.73], [-13.15, 2.78, 50.7], [-6.79, 1.34, 50.2], [-11.56, 0.39, 50.0], [-11.59, 2.34, 49.97], [-13.03, 1.34, 49.67], [-9.51, 4.46, 49.14], [-10.95, 5.46, 48.87], [-11.0, 3.52, 48.84], [-8.63, 1.39, 48.68], [-9.42, 5.89, 48.14], [-9.49, 3.08, 48.08], [-6.62, 4.09, 47.8], [-8.54, 4.49, 47.63], [-11.85, 4.51, 47.64], [-6.59, 1.78, 47.49], [-10.91, 5.92, 47.15], [-10.96, 3.12, 47.11], [-11.73, 1.41, 46.54], [-9.38, 5.47, 46.43], [-9.43, 3.54, 46.4], [-10.85, 4.52, 46.08], [-7.34, 1.41, 45.67], [-8.76, 0.43, 45.36], [-8.81, 2.35, 45.33], [-6.48, 4.5, 45.21], [-7.22, 0.01, 44.64], [-7.3, 2.8, 44.6], [-11.62, 4.91, 44.26], [-6.35, 1.4, 44.12], [-9.64, 1.38, 44.12], [-11.56, 0.98, 43.99], [-8.69, 6.2, 43.64], [-8.78, 2.77, 43.6], [-9.51, 4.49, 43.03], [-7.18, 0.43, 42.91], [-7.23, 2.35, 42.89], [-8.65, 1.37, 42.57], [-12.33, 1.36, 42.16], [-6.56, 5.46, 41.84], [-6.61, 3.53, 41.82], [-11.45, 4.47, 41.7], [-12.21, 2.76, 41.13], [-12.27, 6.19, 41.09], [-9.42, 0.98, 40.74], [-11.34, 1.37, 40.62], [-7.43, 4.52, 40.6], [-9.34, 4.91, 40.47], [-6.49, 5.92, 40.13], [-6.55, 3.12, 40.09], [-7.31, 1.41, 39.51], [-12.15, 2.36, 39.4], [-12.2, 0.42, 39.37], [-6.43, 4.52, 39.06], [-10.11, 4.52, 38.64], [-11.53, 3.54, 38.33], [-11.58, 5.46, 38.3], [-9.25, 1.39, 38.19], [-9.99, 3.12, 37.61], [-10.07, 5.91, 37.57], [-7.21, 4.91, 37.23], [-9.12, 4.52, 37.1], [-12.41, 4.49, 37.09], [-7.14, 0.98, 36.96], [-11.46, 3.09, 36.61], [-11.55, 5.88, 36.57], [-12.28, 1.38, 36.0], [-9.95, 3.54, 35.88], [-10.0, 5.46, 35.86], [-11.42, 4.48, 35.54], [-7.91, 1.36, 35.13], [-9.34, 2.35, 34.82], [-9.38, 0.42, 34.79], [-7.03, 4.47, 34.67], [-7.8, 2.76, 34.1], [-7.86, 6.19, 34.05], [-12.19, 4.1, 33.73], [-6.92, 1.37, 33.57], [-10.21, 1.41, 33.6], [-12.13, 1.8, 33.42], [-9.27, 2.81, 33.14], [-9.34, 0.0, 33.08], [-10.14, 4.51, 32.56], [-7.76, 2.36, 32.36], [-7.82, 0.43, 32.33], [-9.26, 1.42, 32.08], [-12.88, 1.44, 31.57], [-7.16, 3.52, 31.22], [-7.21, 5.48, 31.2], [-11.97, 4.58, 30.99], [-12.78, 0.06, 30.51], [-12.86, 2.87, 30.53], [-10.01, 1.74, 30.28], [-11.91, 1.48, 30.05], [-8.06, 4.48, 30.0], [-9.96, 4.03, 30.13], [-7.11, 3.03, 29.49], [-7.21, 5.91, 29.49], [-8.19, 1.34, 28.99], [-12.78, 0.63, 28.8], [-12.86, 2.41, 28.82], [-7.13, 4.44, 28.51], [-4.52, 4.5, 52.58], [-5.88, 3.67, 52.32], [-5.91, 5.28, 52.31], [-3.44, 1.37, 52.07], [-4.39, 3.03, 51.75], [-4.45, 5.96, 51.72], [-1.59, 4.9, 51.16], [-3.48, 4.47, 51.22], [-14.06, 1.36, 51.17], [-1.56, 0.97, 50.97], [-5.91, 3.02, 50.73], [-5.96, 5.89, 50.7], [-13.98, 4.45, 50.2], [-4.37, 3.5, 50.0], [-4.41, 5.45, 49.97], [-5.85, 4.45, 49.67], [-2.33, 1.35, 49.14], [-3.77, 2.34, 48.87], [-3.81, 0.41, 48.84], [-1.44, 4.5, 48.68], [-2.23, 2.78, 48.14], [-2.3, 6.19, 48.08], [-13.8, 0.98, 47.8], [-1.35, 1.38, 47.63], [-4.66, 1.4, 47.64], [-13.77, 4.9, 47.49], [-3.72, 2.81, 47.15], [-3.78, 0.01, 47.11], [-4.54, 4.52, 46.54], [-2.2, 2.36, 46.43], [-2.24, 0.42, 46.4], [-3.66, 1.41, 46.08], [-0.15, 4.52, 45.67], [-1.58, 3.54, 45.36], [-1.63, 5.46, 45.33], [-13.66, 1.39, 45.21], [-0.03, 3.12, 44.64], [-0.12, 5.91, 44.6], [-4.44, 1.79, 44.26], [-13.54, 4.52, 44.12], [-2.46, 4.49, 44.12], [-4.37, 4.09, 43.99], [-1.51, 3.09, 43.64], [-1.59, 5.88, 43.6], [-2.33, 1.38, 43.03], [-14.36, 3.54, 42.91], [-0.04, 5.46, 42.89], [-1.47, 4.48, 42.57], [-5.14, 4.47, 42.16], [-13.75, 2.35, 41.84], [-13.79, 0.42, 41.82], [-4.26, 1.36, 41.7], [-5.03, 5.87, 41.13], [-5.08, 3.07, 41.09], [-2.24, 4.09, 40.74], [-4.15, 4.48, 40.62], [-0.24, 1.41, 40.6], [-2.16, 1.79, 40.47], [-13.68, 2.81, 40.13], [-13.73, 0.01, 40.09], [-0.13, 4.52, 39.51], [-4.97, 5.47, 39.4], [-5.01, 3.54, 39.37], [-13.62, 1.41, 39.06], [-2.92, 1.41, 38.64], [-4.35, 0.43, 38.33], [-4.4, 2.35, 38.3], [-2.06, 4.5, 38.19], [-2.8, 0.01, 37.61], [-2.89, 2.8, 37.57], [-0.02, 1.79, 37.23], [-1.93, 1.4, 37.1], [-5.23, 1.38, 37.09], [-14.33, 4.09, 36.96], [-4.28, 6.2, 36.61], [-4.36, 2.77, 36.57], [-5.1, 4.49, 36.0], [-2.76, 0.43, 35.88], [-2.81, 2.35, 35.86], [-4.24, 1.37, 35.54], [-0.73, 4.47, 35.13], [-2.15, 5.46, 34.82], [-2.19, 3.53, 34.79], [-14.22, 1.36, 34.67], [-0.61, 5.87, 34.1], [-0.68, 3.08, 34.06], [-5.0, 0.99, 33.72], [-14.11, 4.48, 33.59], [-3.03, 4.52, 33.58], [-4.95, 4.91, 33.38], [-2.09, 5.92, 33.12], [-2.16, 3.11, 33.07], [-2.98, 1.39, 32.54], [-0.57, 5.46, 32.37], [-0.62, 3.54, 32.36], [-2.07, 4.53, 32.04], [-5.71, 4.55, 31.5], [-14.32, 0.43, 31.29], [-14.37, 2.37, 31.3], [-4.79, 1.44, 30.91], [-5.62, 3.14, 30.45], [-5.7, 5.97, 30.44], [-2.8, 4.83, 30.15], [-4.73, 4.55, 29.96], [-0.86, 1.41, 30.08], [-2.75, 0.91, 30.1], [-14.28, 0.01, 29.56], [-14.36, 2.84, 29.62], [-0.78, 4.52, 29.05], [-5.6, 3.6, 28.76], [-5.66, 5.46, 28.73], [-14.29, 1.46, 28.62]], "relaxed_positions_A": [[-10.77, 2.07, 7.9], [-10.78, 6.21, 8.69], [-8.98, 1.04, 9.43], [-10.78, 6.22, 10.84], [-8.99, 1.03, 11.59], [-10.78, 2.07, 12.31], [-8.98, 1.04, 13.78], [-10.78, 2.07, 14.52], [-10.78, 0.0, 15.25], [-10.78, 2.07, 16.72], [-10.78, 0.0, 17.45], [-8.98, 1.04, 18.18], [-10.78, 0.0, 19.65], [-8.98, 1.04, 20.38], [-10.78, 2.07, 21.12], [-9.0, 1.02, 22.58], [-10.85, 2.08, 23.25], [-10.88, 0.05, 24.09], [-10.94, 1.96, 25.88], [-10.85, 6.08, 26.18], [-8.71, 1.21, 27.29], [-12.57, 5.19, 7.9], [-12.58, 3.1, 8.69], [-10.78, 4.15, 9.43], [-12.57, 3.11, 10.84], [-10.78, 4.15, 11.59], [-12.57, 5.18, 12.31], [-10.78, 4.15, 13.78], [-12.57, 5.19, 14.52], [-12.57, 3.11, 15.25], [-12.57, 5.19, 16.72], [-12.57, 3.11, 17.45], [-10.78, 4.15, 18.18], [-12.57, 3.11, 19.65], [-10.78, 4.15, 20.38], [-12.57, 5.19, 21.12], [-10.68, 4.19, 22.58], [-12.63, 5.17, 23.35], [-12.51, 3.11, 23.82], [-12.62, 5.05, 25.54], [-12.49, 3.21, 26.64], [-10.59, 4.19, 27.03], [-7.18, 2.07, 7.9], [-7.19, 6.21, 8.69], [-5.39, 1.04, 9.43], [-7.18, 6.22, 10.84], [-5.39, 1.03, 11.59], [-7.18, 2.07, 12.31], [-5.39, 1.04, 13.78], [-7.19, 2.07, 14.52], [-7.19, 0.0, 15.25], [-7.19, 2.07, 16.72], [-7.19, 0.0, 17.45], [-5.39, 1.04, 18.18], [-7.19, 0.0, 19.65], [-5.39, 1.04, 20.38], [-7.19, 2.07, 21.12], [-5.38, 0.98, 22.55], [-7.12, 2.09, 23.32], [-7.13, 0.09, 24.05], [-7.04, 2.12, 25.62], [-7.13, 0.04, 26.13], [-5.29, 0.02, 27.56], [-8.98, 5.19, 7.9], [-8.98, 3.1, 8.69], [-7.18, 4.15, 9.43], [-8.98, 3.11, 10.84], [-7.19, 4.15, 11.59], [-8.98, 5.18, 12.31], [-7.19, 4.15, 13.78], [-8.98, 5.19, 14.52], [-8.98, 3.11, 15.25], [-8.98, 5.19, 16.72], [-8.98, 3.11, 17.45], [-7.19, 4.15, 18.18], [-8.98, 3.11, 19.65], [-7.19, 4.15, 20.38], [-8.98, 5.19, 21.12], [-7.3, 4.18, 22.63], [-9.0, 5.25, 23.28], [-9.07, 3.01, 24.23], [-8.95, 5.38, 25.44], [-9.05, 3.09, 26.25], [-7.55, 4.35, 27.13], [-3.59, 2.07, 7.9], [-3.59, 6.21, 8.69], [-1.79, 1.04, 9.43], [-3.59, 6.22, 10.84], [-1.8, 1.03, 11.59], [-3.59, 2.07, 12.31], [-1.8, 1.04, 13.78], [-3.59, 2.07, 14.52], [-3.59, 0.0, 15.25], [-3.59, 2.07, 16.72], [-3.59, 0.0, 17.45], [-1.8, 1.04, 18.18], [-3.59, 0.0, 19.65], [-1.8, 1.04, 20.38], [-3.59, 2.07, 21.12], [-1.79, 1.0, 22.58], [-3.64, 2.05, 23.37], [-3.59, -0.07, 24.07], [-4.26, 1.73, 25.57], [-3.55, 6.07, 26.19], [-1.99, 1.05, 26.68], [-5.39, 5.19, 7.9], [-5.39, 3.1, 8.69], [-3.59, 4.15, 9.43], [-5.39, 3.11, 10.84], [-3.6, 4.15, 11.59], [-5.39, 5.18, 12.31], [-3.59, 4.15, 13.78], [-5.39, 5.19, 14.52], [-5.39, 3.11, 15.25], [-5.39, 5.19, 16.72], [-5.39, 3.11, 17.45], [-3.59, 4.15, 18.18], [-5.39, 3.11, 19.65], [-3.59, 4.15, 20.38], [-5.39, 5.19, 21.12], [-3.47, 4.13, 22.61], [-5.36, 5.15, 23.28], [-5.39, 3.12, 23.76], [-5.51, 5.04, 25.42], [-5.32, 3.21, 26.43], [-3.44, 4.0, 26.79], [-14.37, 2.07, 7.9], [-0.0, 6.21, 8.69], [-12.57, 1.04, 9.43], [-14.37, 6.22, 10.84], [-12.58, 1.03, 11.59], [-14.37, 2.07, 12.31], [-12.57, 1.04, 13.78], [0.0, 2.07, 14.52], [0.0, 0.0, 15.25], [0.0, 2.07, 16.72], [0.0, 0.0, 17.45], [-12.57, 1.04, 18.18], [0.0, 0.0, 19.65], [-12.57, 1.04, 20.38], [0.0, 2.07, 21.12], [-12.58, 0.99, 22.53], [-14.33, 2.07, 23.37], [-14.3, 0.11, 24.13], [-14.06, 2.21, 25.56], [-0.05, 0.16, 26.4], [-12.38, 0.17, 27.53], [-1.79, 5.19, 7.9], [-1.8, 3.1, 8.69], [-14.37, 4.15, 9.43], [-1.8, 3.11, 10.84], [-0.0, 4.15, 11.59], [-1.8, 5.18, 12.31], [0.0, 4.15, 13.78], [-1.8, 5.19, 14.52], [-1.8, 3.11, 15.25], [-1.8, 5.19, 16.72], [-1.8, 3.11, 17.45], [0.0, 4.15, 18.18], [-1.8, 3.11, 19.65], [0.0, 4.15, 20.38], [-1.8, 5.19, 21.12], [-0.09, 4.16, 22.67], [-1.78, 5.25, 23.33], [-1.87, 2.83, 24.3], [-1.66, 5.13, 25.44], [-1.63, 3.09, 26.35], [-0.25, 4.38, 27.33], [-11.71, 1.45, 52.59], [-13.08, 0.62, 52.33], [-13.1, 2.23, 52.32], [-10.63, 4.55, 52.08], [-11.59, 6.2, 51.76], [-11.64, 2.91, 51.73], [-8.78, 1.85, 51.16], [-10.67, 1.42, 51.23], [-6.88, 4.53, 51.17], [-8.75, 4.14, 50.98], [-13.1, 6.19, 50.73], [-13.15, 2.84, 50.71], [-6.8, 1.4, 50.21], [-11.56, 0.45, 50.01], [-11.6, 2.4, 49.98], [-13.04, 1.4, 49.68], [-9.52, 4.53, 49.15], [-10.96, 5.52, 48.88], [-11.0, 3.58, 48.85], [-8.63, 1.45, 48.69], [-9.43, 5.95, 48.15], [-9.49, 3.14, 48.09], [-6.62, 4.15, 47.81], [-8.55, 4.55, 47.63], [-11.86, 4.58, 47.65], [-6.59, 1.85, 47.5], [-10.91, 5.98, 47.16], [-10.97, 3.18, 47.12], [-11.73, 1.47, 46.55], [-9.39, 5.53, 46.44], [-9.43, 3.6, 46.41], [-10.86, 4.58, 46.09], [-7.34, 1.47, 45.67], [-8.77, 0.49, 45.37], [-8.82, 2.41, 45.34], [-6.48, 4.56, 45.22], [-7.22, 0.07, 44.65], [-7.31, 2.86, 44.6], [-11.63, 4.97, 44.26], [-6.36, 1.46, 44.13], [-9.65, 1.44, 44.12], [-11.57, 1.04, 43.99], [-8.7, 6.26, 43.65], [-8.78, 2.83, 43.61], [-9.52, 4.56, 43.04], [-7.18, 0.49, 42.92], [-7.23, 2.41, 42.89], [-8.66, 1.43, 42.58], [-12.33, 1.42, 42.17], [-6.57, 5.52, 41.85], [-6.61, 3.59, 41.82], [-11.46, 4.53, 41.71], [-12.22, 2.82, 41.14], [-12.28, 6.25, 41.1], [-9.43, 1.04, 40.75], [-11.34, 1.43, 40.63], [-7.43, 4.58, 40.61], [-9.35, 4.97, 40.48], [-6.5, 5.98, 40.13], [-6.56, 3.18, 40.09], [-7.32, 1.47, 39.52], [-12.16, 2.42, 39.41], [-12.2, 0.49, 39.38], [-6.44, 4.58, 39.06], [-10.12, 4.58, 38.65], [-11.54, 3.6, 38.34], [-11.59, 5.52, 38.31], [-9.25, 1.45, 38.2], [-9.99, 3.18, 37.62], [-10.08, 5.97, 37.58], [-7.21, 4.97, 37.24], [-9.13, 4.58, 37.11], [-12.42, 4.55, 37.1], [-7.15, 1.04, 36.97], [-11.47, 3.15, 36.62], [-11.55, 5.94, 36.58], [-12.29, 1.44, 36.01], [-9.95, 3.6, 35.89], [-10.0, 5.52, 35.87], [-11.43, 4.54, 35.55], [-7.92, 1.42, 35.14], [-9.34, 2.41, 34.82], [-9.38, 0.48, 34.8], [-7.04, 4.53, 34.68], [-7.8, 2.82, 34.11], [-7.86, 6.25, 34.06], [-12.2, 4.15, 33.73], [-6.92, 1.43, 33.57], [-10.23, 1.46, 33.61], [-12.14, 1.84, 33.44], [-9.28, 2.86, 33.14], [-9.35, 0.06, 33.09], [-10.15, 4.58, 32.6], [-7.77, 2.4, 32.37], [-7.81, 0.48, 32.33], [-9.27, 1.47, 32.08], [-12.9, 1.45, 31.59], [-7.16, 3.54, 31.23], [-7.2, 5.53, 31.21], [-12.0, 4.62, 31.07], [-12.8, 0.09, 30.47], [-12.84, 2.9, 30.59], [-10.0, 1.73, 30.26], [-11.9, 1.51, 30.07], [-8.07, 4.52, 30.01], [-9.95, 4.04, 30.16], [-7.12, 3.05, 29.5], [-7.2, 5.93, 29.48], [-8.17, 1.36, 28.98], [-12.79, 0.74, 28.78], [-12.79, 2.49, 28.9], [-7.13, 4.45, 28.52], [-4.52, 4.56, 52.59], [-5.89, 3.73, 52.33], [-5.92, 5.34, 52.32], [-3.44, 1.44, 52.08], [-4.4, 3.09, 51.76], [-4.46, 6.02, 51.73], [-1.59, 4.96, 51.16], [-3.49, 4.53, 51.23], [-14.06, 1.42, 51.17], [-1.56, 1.03, 50.98], [-5.91, 3.08, 50.73], [-5.97, 5.95, 50.71], [-13.98, 4.51, 50.21], [-4.38, 3.56, 50.01], [-4.42, 5.51, 49.98], [-5.86, 4.51, 49.68], [-2.33, 1.41, 49.15], [-3.78, 2.41, 48.88], [-3.82, 0.47, 48.85], [-1.45, 4.56, 48.69], [-2.24, 2.84, 48.15], [-2.31, 6.25, 48.09], [-13.81, 1.04, 47.81], [-1.36, 1.44, 47.63], [-4.67, 1.46, 47.65], [-13.78, 4.96, 47.5], [-3.73, 2.87, 47.16], [-3.79, 0.07, 47.12], [-4.55, 4.59, 46.55], [-2.2, 2.42, 46.44], [-2.25, 0.49, 46.41], [-3.67, 1.47, 46.09], [-0.16, 4.58, 45.67], [-1.58, 3.6, 45.37], [-1.63, 5.52, 45.34], [-13.67, 1.45, 45.22], [-0.04, 3.18, 44.65], [-0.12, 5.97, 44.6], [-4.44, 1.86, 44.26], [-13.54, 4.58, 44.13], [-2.46, 4.55, 44.12], [-4.38, 4.15, 43.99], [-1.51, 3.15, 43.65], [-1.6, 5.94, 43.61], [-2.34, 1.44, 43.04], [-14.37, 3.6, 42.92], [-0.05, 5.52, 42.89], [-1.47, 4.54, 42.58], [-5.15, 4.53, 42.17], [-13.76, 2.41, 41.85], [-13.8, 0.48, 41.82], [-4.27, 1.42, 41.71], [-5.03, 5.93, 41.14], [-5.09, 3.13, 41.1], [-2.24, 4.15, 40.75], [-4.16, 4.54, 40.63], [-0.25, 1.47, 40.61], [-2.16, 1.85, 40.48], [-13.68, 2.87, 40.13], [-13.74, 0.07, 40.09], [-0.13, 4.59, 39.52], [-4.97, 5.53, 39.41], [-5.02, 3.6, 39.38], [-13.63, 1.47, 39.06], [-2.93, 1.47, 38.65], [-4.35, 0.49, 38.34], [-4.4, 2.41, 38.31], [-2.07, 4.56, 38.2], [-2.81, 0.07, 37.62], [-2.89, 2.86, 37.58], [-0.03, 1.86, 37.24], [-1.94, 1.46, 37.11], [-5.23, 1.44, 37.1], [-14.34, 4.15, 36.97], [-4.28, 6.26, 36.62], [-4.37, 2.83, 36.58], [-5.11, 4.56, 36.01], [-2.77, 0.49, 35.89], [-2.82, 2.41, 35.87], [-4.24, 1.43, 35.55], [-0.73, 4.53, 35.14], [-2.16, 5.52, 34.82], [-2.2, 3.59, 34.8], [-14.23, 1.42, 34.68], [-0.62, 5.93, 34.11], [-0.69, 3.14, 34.06], [-5.0, 1.04, 33.71], [-14.11, 4.54, 33.58], [-3.05, 4.57, 33.59], [-4.97, 4.96, 33.38], [-2.1, 5.97, 33.12], [-2.18, 3.17, 33.08], [-2.97, 1.45, 32.54], [-0.59, 5.52, 32.35], [-0.63, 3.6, 32.36], [-2.08, 4.59, 32.03], [-5.72, 4.57, 31.51], [-14.34, 0.48, 31.25], [-14.37, 2.42, 31.31], [-4.82, 1.45, 30.98], [-5.62, 3.15, 30.46], [-5.69, 5.97, 30.42], [-2.79, 4.87, 30.11], [-4.72, 4.56, 29.95], [-0.87, 1.52, 30.04], [-2.75, 0.99, 30.08], [-14.29, 0.13, 29.5], [-14.3, 2.94, 29.66], [-0.71, 4.6, 29.04], [-5.6, 3.61, 28.76], [-5.66, 5.44, 28.72], [-14.29, 1.62, 28.51]], "largest_force_eV_per_A": 0.061}, "notes_on_the_results": {"warnings": ["Alone, the slab of SiB₃ has states deep in its gap, as a face that isn't fully reconstructed does. Its bare levels, the dipole and the work may therefore be far from a real surface's, and so may the line-up where the crystals hardly bond.", "The joined cell has next to no gap in r²SCAN, so the offsets depend on how the states there are filled."]}, "run_times": ["structure search with the learned potential PET-MAD and D3 (392 atoms): 1,089 s on 16 vCPUs (Intel Xeon).", "r²SCAN+rVV10 potentials and edges of a bulk crystal in our DFT code, 2 runs (3 to 32 atoms): 3 to 14 s each on 16 vCPUs (AMD EPYC).", "HSE06 band edges of a bulk crystal in our DFT code, 2 runs (3 to 32 atoms): 7 to 16 s each on 16 vCPUs (Intel Xeon).", "r²SCAN+rVV10 relaxation of a slab in our DFT code (392 atoms): 1,608 s on 60 vCPUs (Intel Xeon).", "r²SCAN+rVV10 single point of a slab in our DFT code (392 atoms): 219 s on 60 vCPUs (AMD EPYC).", "r²SCAN+rVV10 relaxation of a slab in our DFT code, 2 runs (168 to 224 atoms): 295 to 501 s each on 16 vCPUs (AMD EPYC).", "r²SCAN+rVV10 single point of a slab in our DFT code, 2 runs (168 to 224 atoms): 91 to 169 s each on 16 vCPUs (AMD EPYC, Intel Xeon)."]}